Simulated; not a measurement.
{"series": "Pairs of Sr on a site of Hf with a defect on a site of Hf in polar orthorhombic HfO2, at the charge -1", "what_changes": "the partner", "about": "These values are gathered from the members' own records, and the series may have further members that aren't given here. A pair of members is compared in the methods that have both. The methods disagree on it if two put it in opposite orders, each by more than any stated margin, and it's otherwise too close to tell if one is within that margin. Signs are counted likewise. A percentage is null where the mean size is within the margin. Agreement between methods doesn't show that they're right.", "quantities": [{"quantity": "the relaxation volume with the Fermi level tied to the valence band's edge, in Å³", "methods_and_checks": ["Plane-wave PAW DFT, from supercells' stresses, with each method on its own lattice. Against measurements, and as a share of their mean size, HSE06 missed the volumes of 12 dopants in Si, Ge, GaAs and diamond by 20% on average, the pressure shifts of 16 levels in Si, Ge, GaAs and InP by 19%, and the traceless dipoles of 6 defects in Si and diamond by 26%, with every clear sign right. Most of those levels' shifts are largely the band's own. No other host was checked, and so no oxide or nitride."], "members": [{"member": "Sc on a site of Hf", "HSE06": 14.1, "DD-r²SCAN": 13.7, "r²SCAN": 14.0}, {"member": "Sr on a site of Hf", "HSE06": 27.9, "DD-r²SCAN": 27.5, "r²SCAN": 28.1}, {"member": "Ta on a site of Hf", "HSE06": 11.0, "DD-r²SCAN": 10.8, "r²SCAN": 11.2}, {"member": "Y on a site of Hf", "HSE06": 20.4, "DD-r²SCAN": 20.2, "r²SCAN": 20.5}], "agreement": {"margin": 0.7, "all methods": {"on_each_member's_sign": {"agree": 4, "disagree": 0}, "on_each_pair's_order": {"agree": 6, "disagree": 0}}, "DD-r²SCAN against HSE06": {"on_each_member's_sign": {"agree": 4, "disagree": 0}, "on_each_pair's_order": {"agree": 6, "disagree": 0}, "mean_difference": -0.3, "mean_absolute_difference_as_percent_of_the_mean_size": 1.6, "mean_absolute_difference_in_changes_between_members_as_percent_of_their_mean_size": 1.4}, "r²SCAN against HSE06": {"on_each_member's_sign": {"agree": 4, "disagree": 0}, "on_each_pair's_order": {"agree": 6, "disagree": 0}, "mean_difference": 0.1, "mean_absolute_difference_as_percent_of_the_mean_size": 0.8, "mean_absolute_difference_in_changes_between_members_as_percent_of_their_mean_size": 1.8}}}]}